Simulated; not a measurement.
{"material": "amorphous As₂₀Ge₁₀Se₅₇.₄S₁₂.₆", "family": "chalcogenide glasses", "design": {"Ge": 10, "As": 20, "Sb": 0, "Si": 0, "Ga": 0, "chalcogens": {"Se": 82, "S": 18}}, "nominal_atomic_percent": {"As": 20, "Ge": 10, "Se": 57.4, "S": 12.6}, "method": "One small cell of this glass, which a learned potential quenched from the melt. r²SCAN-D3 in the DFT code relaxed the atoms without spin, in a cell whose volume the potential had set, and HSE06 was run on the result. A gap lies between a cell's highest filled and lowest empty levels at Γ. The gap without tail states leaves about four orbitals per hundred atoms out of each band. The formation energy is from the elements' crystals, with no correction. The quench is many orders of magnitude faster than any real melt's, and the glass has no hydrogen or pores, so a deposited film may be denser or lighter. This composition may crystallise or unmix when it is really melted. In tests r²SCAN-D3 lowered the potential's resting cells by 20 to 75 meV/atom, so the potential's structures are approximate.", "check_against_measurements": "None of these values has been checked against measurements.", "atoms_in_the_cell": {"As": 16, "Ge": 8, "S": 10, "Se": 46}, "shows_crystalline_order": false, "formation_energy_ev_per_atom": -0.062, "r2scan_gap_ev": 0.763, "r2scan_gap_without_tail_states_ev": 1.634, "hse06_gap_ev": 1.293, "hse06_gap_without_tail_states_ev": 2.2, "relaxation": {"converged": true, "steps": 29, "energy_change_ev": -2.398, "largest_force_left_ev_per_angstrom": 0.06}, "structure_from_the_learned_potential": {"cubic_cell_side_angstrom": 13.524, "positions_angstrom": {"As": [[2.735, 13.283, 10.579], [5.19, 11.213, 5.616], [1.561, 6.978, 0.533], [7.146, 5.501, 3.028], [9.11, 12.778, 0.234], [6.881, 3.747, 12.61], [12.268, 4.761, 1.062], [11.706, 11.43, 5.437], [8.419, 12.68, 10.482], [11.907, 3.298, 6.171], [6.279, 5.125, 9.458], [9.508, 3.294, 3.628], [1.98, 2.489, 5.423], [8.676, 3.947, 5.934], [12.903, 6.694, 9.635], [4.827, 7.842, 4.79]], "Ge": [[3.848, 0.469, 7.438], [1.109, 13.432, 0.169], [9.533, 6.497, 9.011], [5.431, 11.485, 9.408], [9.668, 9.393, 7.326], [3.178, 5.263, 3.494], [1.115, 10.08, 0.752], [12.442, 11.954, 2.337]], "S": [[10.468, 2.501, 12.562], [7.324, 10.696, 10.308], [12.455, 10.569, 0.587], [11.476, 5.968, 8.033], [3.892, 11.385, 11.041], [1.895, 8.961, 12.568], [11.434, 2.187, 4.261], [1.566, 4.904, 2.065], [2.338, 11.891, 1.25], [3.737, 3.172, 4.091]], "Se": [[10.926, 1.614, 9.143], [6.235, 7.067, 10.946], [0.51, 4.406, 5.674], [8.582, 4.473, 9.796], [8.125, 7.602, 7.458], [8.576, 11.489, 6.951], [5.826, 0.191, 8.712], [4.48, 1.226, 0.308], [12.806, 6.699, 13.288], [12.766, 0.592, 1.444], [10.368, 11.889, 3.467], [10.343, 12.048, 11.832], [11.247, 9.056, 5.571], [3.19, 2.747, 7.525], [11.473, 5.931, 3.055], [0.746, 4.676, 9.798], [4.772, 9.948, 7.695], [8.329, 10.538, 0.862], [2.85, 6.61, 5.408], [0.278, 11.383, 4.196], [2.274, 1.979, 0.014], [8.279, 7.581, 3.538], [7.879, 1.671, 6.097], [1.234, 8.424, 2.431], [5.26, 3.459, 10.878], [11.857, 2.973, 10.869], [2.904, 5.557, 9.412], [7.997, 1.414, 3.763], [3.783, 9.934, 4.17], [4.234, 13.439, 5.16], [0.573, 12.677, 11.501], [2.037, 12.767, 8.336], [9.954, 8.056, 10.765], [10.913, 9.677, 9.367], [0.679, 7.956, 8.038], [6.573, 6.125, 13.043], [7.534, 11.119, 4.743], [2.615, 7.886, 9.318], [4.929, 6.72, 2.525], [10.084, 4.457, 13.498], [7.246, 0.013, 12.429], [12.627, 1.421, 7.53], [6.571, 4.934, 5.289], [5.508, 3.216, 1.033], [9.972, 7.332, 1.936], [6.583, 11.117, 2.192]]}}, "structure_relaxed_by_dft": {"cubic_cell_side_angstrom": 13.524, "positions_angstrom": {"As": [[2.531, 12.866, 10.233], [5.356, 11.001, 5.414], [1.546, 7.069, 0.107], [7.105, 5.373, 2.828], [8.991, 12.241, 0.467], [6.846, 3.624, 12.634], [12.209, 4.752, 1.252], [11.546, 12.021, 5.513], [8.327, 12.419, 10.678], [12.034, 3.321, 6.413], [6.241, 5.339, 9.38], [9.576, 2.789, 3.959], [2.017, 2.408, 5.59], [8.889, 4.371, 5.839], [13.038, 7.22, 9.846], [4.769, 7.706, 4.629]], "Ge": [[3.898, 0.232, 7.374], [0.948, 13.416, 13.243], [9.721, 6.737, 8.991], [5.406, 11.215, 9.402], [9.661, 9.745, 7.315], [2.927, 5.106, 3.352], [0.881, 10.118, 0.59], [12.36, 12.27, 2.373]], "S": [[10.527, 2.605, 12.825], [7.203, 10.432, 10.41], [12.231, 10.557, 0.942], [11.761, 6.263, 8.196], [3.633, 10.893, 10.722], [1.135, 9.047, 12.239], [11.78, 2.372, 4.398], [1.573, 4.926, 1.738], [2.166, 11.941, 0.891], [3.43, 3.004, 3.92]], "Se": [[10.864, 2.158, 9.412], [5.746, 6.897, 11.149], [0.701, 4.334, 6.123], [8.585, 4.734, 9.594], [8.373, 7.761, 7.346], [8.461, 11.657, 6.865], [5.688, 13.509, 8.905], [4.244, 1.306, 0.217], [12.721, 6.579, 13.295], [12.74, 0.703, 1.094], [10.271, 12.457, 3.451], [10.185, 11.596, 11.994], [11.464, 9.62, 5.766], [3.568, 2.556, 7.463], [11.634, 6.0, 3.223], [1.085, 5.416, 10.47], [4.779, 9.881, 7.462], [8.181, 9.965, 0.792], [2.734, 6.562, 5.231], [0.165, 11.988, 4.294], [2.244, 1.77, 12.535], [8.359, 7.2, 3.741], [8.311, 2.438, 7.16], [1.482, 8.434, 2.131], [5.583, 3.384, 10.595], [12.161, 2.806, 11.377], [2.805, 5.652, 8.899], [8.446, 1.074, 5.191], [3.764, 9.832, 4.036], [4.672, 13.266, 5.169], [0.334, 12.449, 11.129], [1.951, 12.524, 7.884], [9.851, 8.261, 10.802], [10.916, 9.828, 9.405], [0.918, 8.496, 8.317], [7.175, 6.05, 12.779], [7.457, 10.821, 4.341], [2.982, 7.965, 9.289], [4.882, 6.532, 2.454], [10.053, 4.624, 0.071], [7.268, 13.289, 12.685], [12.421, 1.413, 7.879], [6.594, 4.54, 5.011], [5.023, 3.428, 0.732], [10.142, 7.606, 2.297], [6.287, 10.245, 2.093]]}}, "run_times": ["a learned potential's quench at 0.5 K/ps in LAMMPS, 4 melts to a run, 4 runs (399 to 401 atoms): 5,159 to 6,015 s each on 4 vCPUs (AMD EPYC).", "a learned potential's quench of 6 small cells in LAMMPS (80 atoms): 203 s on 4 vCPUs (AMD EPYC).", "r²SCAN-D3 relaxation, 6 runs (79 to 80 atoms): 315 to 460 s each on 16 vCPUs (AMD EPYC, Intel Xeon).", "r²SCAN-D3 single point, 6 runs (79 to 80 atoms): 9 to 42 s each on 16 vCPUs (AMD EPYC, Intel Xeon).", "HSE06 single point, 6 runs (79 to 80 atoms): 27 to 104 s each on 16 vCPUs (AMD EPYC, Intel Xeon)."]}